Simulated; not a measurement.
{"formula": "NaAc2TaO6", "space_group": "P2_1/c", "property": "effective masses", "method": {"name": "r²SCAN without spin–orbit coupling or phonons, as the bare bands' conductivity masses, averaged over each edge's carriers at 300 K", "program": "The DFT code and BoltzTraP2 26.3.1"}, "notes": ["A carrier's mass is the harmonic mean over directions.", "The distance to the next band is the least at one k-point, among the states within 0.1 eV of the edge.", "Spin–orbit coupling on its heavy atoms can change the masses markedly.", "Coordinates of k are in the reciprocal axes of the conventional cell.", "The remaining notes are on the crystal's structure and ground state.", "In a wide-gap oxide of Ti, V, Nb, Ta, Mo or W, the gap in r²SCAN is typically 0 to 15% below the measured edge of absorption, by our tests."], "caution": "Some of these results are doubtful; see the notes after them.", "structure": {"cell": {"a": 5.834, "b": 6.024, "c": 10.107, "beta": 124.97}, "sites": [["Na", "2a", 0, 0, 0], ["Ac", "4e", 0.2369, 0.0511, 0.7479], ["Ta", "2d", 0.5, 0, 0.5], ["O", "4e", 0.1772, 0.181, 0.4549], ["O", "4e", 0.2666, 0.726, 0.4437], ["O", "4e", 0.3672, 0.0374, 0.2707]], "relaxed_in": "r²SCAN", "starting_structure": "a guess, made by putting other elements into another crystal's structure, and relaxing or resizing it with learned potentials"}, "values": {"electron_mass_mₑ": 2.5, "electron_masses_by_direction_mₑ": {"along b": 1.4, "at 8° from the normal to the ab plane": 3.0, "at 8° from a": 5.5}, "electron_density_of_states_mass_mₑ": 2.5, "effective_density_of_conduction_states_at_300_K_per_cm3": 1e+20, "conduction_bottom_at": "Γ", "distance_to_the_next_conduction_band_eV": 0.04, "hole_mass_mₑ": 4.5, "hole_masses_by_direction_mₑ": {"along b": 3.4, "at 3° from c": 3.5, "at 3° from the normal to the bc plane": 11}, "hole_density_of_states_mass_mₑ": 8.7, "effective_density_of_valence_states_at_300_K_per_cm3": 6.4e+20, "valence_top_at": "zone-boundary point k = (0, 0.5, 0)", "distance_to_the_next_valence_band_eV": 0.0}, "ground_state": {"method": "r²SCAN", "program": "dft", "energy_above_hull_meV_per_atom": 0, "magnetic_order": "none"}, "notes_on_the_results": {"notes": ["Two bands meet at the valence top, to within 5 meV."], "on_the_method": {"known_error": "We have no test on bands as narrow as its holes', whose masses depend strongly on the functional, and whose real carriers often hop as small polarons, while in our tests the electrons' masses of 12 semiconductors were 8% off HSE06's."}}, "run_times": {"this_property": ["r²SCAN single point with band energies, 5 runs (20 atoms, 36 k-points): from 20 s (bands at 63 k-points) to 73 s (bands at 293 k-points) on 16 vCPUs (Intel Xeon), summing to 4.1 min.", "r²SCAN single point with band energies (20 atoms, 36 k-points, bands at 1 k-point): 25 s on 4 vCPUs (Intel Xeon).", "BoltzTraP2, band interpolation and Boltzmann transport (20 atoms, 10 bands, 578 irreducible k-points): 6 s on 4 vCPUs (Intel Xeon).", "Together these used 68 vCPU-minutes."]}}